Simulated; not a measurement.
{"series": "Selective deposition: Hf(MeCp)₂Me₂ [dimethylbis(methylcyclopentadienyl)hafnium] on a layer of each inhibitor on bare W(110)", "what_changes": "the inhibitor", "about": "These values are gathered from the members' own records, and the series may have further members that aren't given here. A pair of members is compared in the methods that have both. The methods disagree on it if two put it in opposite orders, each by more than any stated margin, and it's otherwise too close to tell if one is within that margin. Signs are counted likewise. A percentage is null where the mean size is within the margin. Agreement between methods doesn't show that they're right.", "quantities": [{"quantity": "the whole precursor's adsorption energy on the full layer, in eV", "methods_and_checks": ["Plane-wave PAW DFT on slabs in the DFT code. Learned potentials proposed the structures, r²SCAN+rVV10 converged them, and any other method is a single point on those. Energies have no zero-point terms. Each member has the fastest of its searched reactions, by transition-state theory at 250 °C and 10 Pa, so the sort can change along the series. A product can fall back until its by-product leaves, or until a further step uses it up, which is assumed to take a second. An H atom that splits off an arriving molecule on a metal is assumed not to return. The layer is one packing in a small periodic cell, on an ideal slab, and a missing molecule repeats in every cell. A real layer has a range of gaps, and boundaries and dirt, and can spread aside to make room. A co-reactant can also change it, as by hydrolysing a silane's remaining ligands. So these numbers don't say whether a real film grows. No barrier in a layer has been checked against a measurement. Forty cases on layers were searched again, from another seed and with twice the effort. In r²SCAN+rVV10, 76 bound states moved by 0.06 eV on average (5% of the binding), and three were lower by 0.2 to 0.9 eV. 126 reactions' tops moved by 0.15 eV (13% of their mean distance from the gas's level): 12 were lower by 0.2 to 1.3 eV, and 14 higher by 0.2 to 1.0. So the fastest rate at 250 °C moved over a hundredfold on 17 of 75 faces. Both searches share their potentials and their rules for sites, and can miss the same path. These are calculated steps on ideal slabs, and no forecast of whether or where a film grows, even where the methods agree. A rule that we built on such steps called 22 of 50 published cases of selective deposition rightly (44%), where always saying “no selectivity” gets 25."], "members": [{"member": "AcOH [acetic acid]", "r²SCAN+rVV10": -0.48, "rev-vdW-DF2": -0.4, "optB88-vdW": -0.62}, {"member": "Hacac [acetylacetone (enol)]", "r²SCAN+rVV10": -0.7, "rev-vdW-DF2": -0.59, "optB88-vdW": -0.85}, {"member": "SiMe₂(NMe₂)₂ [bis(dimethylamino)dimethylsilane]", "r²SCAN+rVV10": -0.7, "rev-vdW-DF2": -0.58, "optB88-vdW": -0.84}, {"member": "aniline", "r²SCAN+rVV10": -0.88, "rev-vdW-DF2": -0.75, "optB88-vdW": -1.03}]}, {"quantity": "the energy of the fastest reaction's top on the full layer, from the reactants, in eV", "methods_and_checks": ["Plane-wave PAW DFT on slabs in the DFT code. Learned potentials proposed the structures, r²SCAN+rVV10 converged them, and any other method is a single point on those. Energies have no zero-point terms. Each member has the fastest of its searched reactions, by transition-state theory at 250 °C and 10 Pa, so the sort can change along the series. A product can fall back until its by-product leaves, or until a further step uses it up, which is assumed to take a second. An H atom that splits off an arriving molecule on a metal is assumed not to return. The layer is one packing in a small periodic cell, on an ideal slab, and a missing molecule repeats in every cell. A real layer has a range of gaps, and boundaries and dirt, and can spread aside to make room. A co-reactant can also change it, as by hydrolysing a silane's remaining ligands. So these numbers don't say whether a real film grows. No barrier in a layer has been checked against a measurement. Forty cases on layers were searched again, from another seed and with twice the effort. In r²SCAN+rVV10, 76 bound states moved by 0.06 eV on average (5% of the binding), and three were lower by 0.2 to 0.9 eV. 126 reactions' tops moved by 0.15 eV (13% of their mean distance from the gas's level): 12 were lower by 0.2 to 1.3 eV, and 14 higher by 0.2 to 1.0. So the fastest rate at 250 °C moved over a hundredfold on 17 of 75 faces. Both searches share their potentials and their rules for sites, and can miss the same path. These are calculated steps on ideal slabs, and no forecast of whether or where a film grows, even where the methods agree. A rule that we built on such steps called 22 of 50 published cases of selective deposition rightly (44%), where always saying “no selectivity” gets 25."], "members": [{"member": "AcOH [acetic acid]", "note": "Hf(MeCp)₂Me₂ → C₁₄H₁₉Hf* + H*, by C–H scission. Its top is a constrained structure, and no saddle. Somewhere on its path inhibitors have moved across the face, with no barrier calculated for that.", "r²SCAN+rVV10": 4.39, "rev-vdW-DF2": 4.7, "optB88-vdW": 4.48}, {"member": "Hacac [acetylacetone (enol)]", "note": "Hf(MeCp)₂Me₂ → C₁₄H₁₉Hf* + H*, by C–H scission. Its product has a HfC₁₄H₁₉ with no bond to the face or the layer. Whether that would stay wasn't calculated.", "r²SCAN+rVV10": 1.49, "rev-vdW-DF2": 1.6, "optB88-vdW": 1.39}, {"member": "SiMe₂(NMe₂)₂ [bis(dimethylamino)dimethylsilane]", "note": "Hf(MeCp)₂Me₂ → C₁₄H₁₉Hf* + H*, by C–H scission. Somewhere on its path inhibitors have moved across the face, with no barrier calculated for that.", "r²SCAN+rVV10": 0.9, "rev-vdW-DF2": 1.09, "optB88-vdW": 0.88}, {"member": "aniline", "note": "[C₆H₆N]* + Hf(MeCp)₂Me₂ → Me* + [C₆H₆N]Hf(MeCp)₂Me*, where the inhibitor's group is in square brackets.", "r²SCAN+rVV10": 0.19, "rev-vdW-DF2": 0.41, "optB88-vdW": 0.25}]}, {"quantity": "the whole precursor's adsorption energy on the layer with one molecule missing, in eV", "methods_and_checks": ["Plane-wave PAW DFT on slabs in the DFT code. Learned potentials proposed the structures, r²SCAN+rVV10 converged them, and any other method is a single point on those. Energies have no zero-point terms. Each member has the fastest of its searched reactions, by transition-state theory at 250 °C and 10 Pa, so the sort can change along the series. A product can fall back until its by-product leaves, or until a further step uses it up, which is assumed to take a second. An H atom that splits off an arriving molecule on a metal is assumed not to return. The layer is one packing in a small periodic cell, on an ideal slab, and a missing molecule repeats in every cell. A real layer has a range of gaps, and boundaries and dirt, and can spread aside to make room. A co-reactant can also change it, as by hydrolysing a silane's remaining ligands. So these numbers don't say whether a real film grows. No barrier in a layer has been checked against a measurement. Forty cases on layers were searched again, from another seed and with twice the effort. In r²SCAN+rVV10, 76 bound states moved by 0.06 eV on average (5% of the binding), and three were lower by 0.2 to 0.9 eV. 126 reactions' tops moved by 0.15 eV (13% of their mean distance from the gas's level): 12 were lower by 0.2 to 1.3 eV, and 14 higher by 0.2 to 1.0. So the fastest rate at 250 °C moved over a hundredfold on 17 of 75 faces. Both searches share their potentials and their rules for sites, and can miss the same path. These are calculated steps on ideal slabs, and no forecast of whether or where a film grows, even where the methods agree. A rule that we built on such steps called 22 of 50 published cases of selective deposition rightly (44%), where always saying “no selectivity” gets 25."], "members": [{"member": "AcOH [acetic acid]", "r²SCAN+rVV10": -0.46, "rev-vdW-DF2": -0.39, "optB88-vdW": -0.61}, {"member": "Hacac [acetylacetone (enol)]", "r²SCAN+rVV10": -1.54, "rev-vdW-DF2": -1.23, "optB88-vdW": -1.22}, {"member": "SiMe₂(NMe₂)₂ [bis(dimethylamino)dimethylsilane]", "r²SCAN+rVV10": -1.94, "rev-vdW-DF2": -1.51, "optB88-vdW": -1.35}, {"member": "aniline", "r²SCAN+rVV10": -1.19, "rev-vdW-DF2": -1.01, "optB88-vdW": -1.27}]}, {"quantity": "the energy of the fastest reaction's top on the layer with one molecule missing, from the reactants, in eV", "methods_and_checks": ["Plane-wave PAW DFT on slabs in the DFT code. Learned potentials proposed the structures, r²SCAN+rVV10 converged them, and any other method is a single point on those. Energies have no zero-point terms. Each member has the fastest of its searched reactions, by transition-state theory at 250 °C and 10 Pa, so the sort can change along the series. A product can fall back until its by-product leaves, or until a further step uses it up, which is assumed to take a second. An H atom that splits off an arriving molecule on a metal is assumed not to return. The layer is one packing in a small periodic cell, on an ideal slab, and a missing molecule repeats in every cell. A real layer has a range of gaps, and boundaries and dirt, and can spread aside to make room. A co-reactant can also change it, as by hydrolysing a silane's remaining ligands. So these numbers don't say whether a real film grows. No barrier in a layer has been checked against a measurement. Forty cases on layers were searched again, from another seed and with twice the effort. In r²SCAN+rVV10, 76 bound states moved by 0.06 eV on average (5% of the binding), and three were lower by 0.2 to 0.9 eV. 126 reactions' tops moved by 0.15 eV (13% of their mean distance from the gas's level): 12 were lower by 0.2 to 1.3 eV, and 14 higher by 0.2 to 1.0. So the fastest rate at 250 °C moved over a hundredfold on 17 of 75 faces. Both searches share their potentials and their rules for sites, and can miss the same path. These are calculated steps on ideal slabs, and no forecast of whether or where a film grows, even where the methods agree. A rule that we built on such steps called 22 of 50 published cases of selective deposition rightly (44%), where always saying “no selectivity” gets 25."], "members": [{"member": "AcOH [acetic acid]", "note": "Hf(MeCp)₂Me₂ → C₁₄H₁₉Hf* + H*, by C–H scission. Its product has a HfC₁₄H₁₉ with no bond to the face or the layer. Whether that would stay wasn't calculated.", "r²SCAN+rVV10": 2.21, "rev-vdW-DF2": 2.36, "optB88-vdW": 2.11}, {"member": "Hacac [acetylacetone (enol)]", "note": "Hf(MeCp)₂Me₂ → C₁₄H₁₉Hf* + H*, by C–H scission.", "r²SCAN+rVV10": -0.58, "rev-vdW-DF2": -0.37, "optB88-vdW": -0.41}, {"member": "SiMe₂(NMe₂)₂ [bis(dimethylamino)dimethylsilane]", "note": "Hf(MeCp)₂Me₂ → C₁₄H₁₉Hf* + H*, by C–H scission.", "r²SCAN+rVV10": -1.71, "rev-vdW-DF2": -1.27, "optB88-vdW": -1.08}, {"member": "aniline", "note": "Hf(MeCp)₂Me₂ → C₁₄H₁₉Hf* + H*, by C–H scission.", "r²SCAN+rVV10": -0.62, "rev-vdW-DF2": -0.41, "optB88-vdW": -0.52}]}]}